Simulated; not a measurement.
{"formula": "La6Mg4Pd13", "space_group": "Im-3m", "property": "Bader charges", "method": {"name": "r²SCAN, with Bader's analysis of the density", "program": "our DFT code", "known_error": "In our tests on over 100 crystals, our DFT code's and VASP's mean charges of an element differed by 0.01 e in the median, and by about 0.3 e at most, in perchlorates, where our DFT code's match a calculation with all the electrons."}, "notes": ["Sites are numbered by element in the order of the structure's list, and are given only where an element's atoms differ by 0.05 e or more.", "A Bader charge is not an oxidation state: in a salt it's usually smaller, and in an alloy it also counts how the atoms share the space.", "Our own script averages the atoms' charges, and gives any maximum of the density on a bond between two like atoms of a non-metal or metalloid to those atoms.", "Electrons between the atoms, as in an electride, count as an atom's unless the density has a maximum there."], "values": {"mean_charges_e": {"La": 1.45, "Mg": 1.38, "Pd": -1.09}, "charges_of_unlike_sites_e": {"Pd1": -1.79, "Pd2": -1.03}, "mean_basin_volumes_Å3": {"La": 22.1, "Mg": 8.2, "Pd": 24.0}}, "structure": {"cell": {"a": 9.845}, "sites": [["La", "12e", 0.3056, 0, 0], ["Mg", "8c", 0.25, 0.25, 0.25], ["Pd", "2a", 0, 0, 0], ["Pd", "24h", 0, 0.3345, 0.3345]], "relaxed_in": "r²SCAN", "starting_structure": "a guess, made by putting other elements into another crystal's structure, and relaxing or resizing it with learned potentials"}, "ground_state": {"method": "r²SCAN", "program": "our DFT code", "energy_above_hull_meV_per_atom": 3, "magnetic_order": "none"}, "run_times": {"this_property": ["Our DFT code, r²SCAN single point with Bader charges (23 atoms, 6×6×6 k-mesh): 90 s on 4 vCPUs (Intel Xeon)."]}}